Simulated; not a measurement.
{"formula": "Ca6RuN5", "space_group": "Cmcm", "property": "effective masses", "method": {"name": "r²SCAN without spin–orbit coupling or phonons, as the bare bands' conductivity masses, averaged over each edge's carriers at 300 K", "program": "The DFT code and BoltzTraP2 26.3.1", "known_error": "We have no test on magnets or on bands as narrow as its electrons' and holes', whose masses depend strongly on the functional, and whose real carriers often hop as small polarons."}, "notes": ["A carrier's mass is the harmonic mean over directions.", "The distance to the next band is the least at one k-point, among the states within 0.1 eV of the edge.", "The moments are held in their order, which a real crystal may have lost at 300 K. Another order, even of nearly the same energy, can halve or double a heavy mass.", "Values are capped at 50 mₑ. A heavier mass is only rough, and the interpolation's noise can make it far too light.", "Coordinates of k are in the reciprocal axes of the conventional cell.", "The remaining notes are on the crystal's structure and ground state.", "r²SCAN can choose the wrong magnetic order, or give one to a crystal that really has none."], "caution": "Some of these results are doubtful; see the notes after them.", "values": {"electron_mass_mₑ": 3.0, "electron_masses_by_direction_mₑ": {"along c": 1.9, "along a": 2.2, "along b": 45}, "electron_density_of_states_mass_mₑ": 7.9, "effective_density_of_conduction_states_at_300_K_per_cm3": 5.6e+20, "conduction_bottom_at": "near k = (0.52, 0.3, 0)", "distance_to_the_next_conduction_band_of_its_spin_eV": 0.09, "hole_mass_mₑ": 15, "hole_masses_by_direction_mₑ": {"along b": 6.8, "along a": 19, "along c": "over 50"}, "hole_density_of_states_mass_mₑ": 13, "effective_density_of_valence_states_at_300_K_per_cm3": 1.1e+21, "valence_top_at": "near k = (0, 0.65, 0)", "distance_to_the_next_valence_band_of_its_spin_eV": 0.24}, "structure": {"cell": {"a": 10.769, "b": 6.297, "c": 12.378}, "sites": [["Ca", "8f", 0, 0.0954, 0.118], ["Ca", "16h", 0.196, 0.3004, 0.6174], ["Ru", "4c", 0, 0.4815, 0.25], ["N", "4c", 0, 0.792, 0.25], ["N", "8e", 0.1674, 0, 0], ["N", "8g", 0.1533, 0.3484, 0.25]], "relaxed_in": "r²SCAN", "starting_structure": "a guess, made by putting other elements into another crystal's structure, and relaxing or resizing it with learned potentials"}, "ground_state": {"method": "r²SCAN", "program": "dft", "energy_above_hull_meV_per_atom": 43, "magnetic_order": "antiferromagnetic", "kind_of_order_is_decided_in_this_method": false}, "notes_on_the_results": {"notes": ["Holes, whose edge lies at a point near k = (0, 0.65, 0): 6.80 mₑ along b, 19.3 along a and 2000 along c, with a harmonic mean of 15.0. Their density-of-states mass, with all bands and valleys, is 12.8 mₑ. At the edge's own wavevector, the next band of its spin lies 0.27 eV lower. Among the states within 0.1 eV of the edge, that vertical distance falls to about 0.24 eV.", "HSE06 puts the conduction bottom near k = (0, 0.67, 0), so the electrons' masses may differ from these.", "The gap of these bands, 0.66 eV, is well under HSE06's, 1.50, so their edges may be other states than the real ones, or have other shapes.", "The remaining notes are on the crystal's structure and ground state.", "The crystal's relaxation began in space group P6_3/mcm with 24 atoms in the primitive cell, and didn't keep that symmetry.", "The magnetic order is undecided, since the lowest states are too close to rank with confidence.", "The gap depends on the order: in r²SCAN and on the same k-points, another state, with a net moment of 1.0 μB per formula unit, has a gap that is 0.10 eV narrower.", "Without a U, the gap in r²SCAN of a compound with moments on an open d shell can be several times too narrow.", "The ground state leaves out spin–orbit coupling, which is strong on Ru, and can change or remove the moments, and with them the order and any gap."]}, "run_times": {"this_property": ["r²SCAN single point with band energies, 6 runs (24 atoms, 108 k-points, spin-polarised): from 48 s (bands at 1 k-point) to 3.5 min (bands at 320 k-points) on 16 vCPUs (AMD EPYC), summing to 13 min.", "BoltzTraP2, band interpolation and Boltzmann transport (24 atoms, 16 bands, 431 irreducible k-points): 7 s on 4 vCPUs (AMD EPYC).", "Together these used 3.6 vCPU-hours."]}}